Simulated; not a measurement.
{"material": "P6₃/mmc Na₃P(10-10) on P-3m1 MgAl₂C₂(0001)", "family": "junctions of semiconductors and insulators", "design": {"substrate": "MgAl2C2", "film": "Na3P", "fit": 1}, "method": "One abrupt interface between two stoichiometric slabs in vacuum, at 0 K, with the film strained to the substrate. Indices are on the axes of each space group's standard setting. Each crystal was relaxed beforehand in r²SCAN+rVV10 in VASP. The learned potential PET-MAD ranked its faces and endings, and with D3 chose the arrangement, and but for magnetic metals and some other magnets set the film's thinning and inner displacements and each slab's far face, which DFT holds as they are. r²SCAN+rVV10 in our DFT code (PAW, 480 eV, dipole correction) relaxed up to 6 Å on each side of the interface, and the same atoms of each slab alone, for up to three pairs of endings. The values are those of the pair with the highest work of separation less the cost of its two cuts, which is the potential's less what the bare slabs gain in DFT. Band edges are those of the unstrained bulk crystals in HSE06, plus any spin–orbit shift from r²SCAN in VASP, lined up by the atoms' potentials in each slab's middle, and followed to the interface along any field there.", "check_against_measurements": {"summary": "The valence offsets were compared with published measurements on 103 pairs, whatever face was measured, and the conduction offsets on 40, many of them derived from measured gaps. They were 0.91 and 0.93 eV off (root mean square). Half of the valence offsets were within 0.38 eV, but 19 missed by over 1 eV, and the worst by 3.9 eV. Sorted afterwards, those with a face that is said to be made neutral by a partly filled plane, or with a warning of a field, did no better than predicting no change, and those with a gap of over 6 eV were about 1.2 eV off. The work and the dipole are unchecked. About a fifth of the library was added after this comparison: most of its magnets, ordered alloys and semimetals, every crystal of over 24 atoms, and those with Pr, Nd or a noble gas.", "properties": {"valence offset": {"bar": "missed, with a mean error in a change of 0.92 eV, against a bar of 0.35 and 1.76 for predicting no change", "least_change_taken_as_resolved": "0.95 eV"}, "conduction offset": {"bar": "missed, with a mean error in a change of 0.70 eV, against a bar of 0.35 and 1.42 for predicting no change", "least_change_taken_as_resolved": "0.95 eV"}}}, "warnings": ["Nothing tests how far the two crystals would react in time, or whether this interface could be grown. Other faces, endings or oxygen contents can give very different values."], "caution": "Some of these results are doubtful; see the notes after them.", "substrate": {"formula": "MgAl2C2", "space_group": "P-3m1", "lattice_lengths_A": [3.366, 3.366, 5.76], "face": "(0001)", "cells_in_the_ending": 1, "outer_planes_before_relaxing": "Al, C at 0.5 Å, Mg at 2.0 Å", "on_the_relaxed_bare_face": "each element's outermost atom lies at a depth of 0.0 Å for Al, 0.4 Å for C and 2.0 Å for Mg", "hse06_gap_eV": 2.53, "r2scan_rvv10_gap_without_spin_orbit_coupling_eV": 2.13, "spin_orbit_coupling_included": false, "bare_ionisation_energy_eV": 4.26, "bare_electron_affinity_eV": 1.74}, "film": {"formula": "Na3P", "space_group": "P6_3/mmc", "lattice_lengths_A": [4.899, 4.899, 8.735], "face": "(10-10)", "cells_in_the_ending": 1, "outer_planes_before_relaxing": "Na, Na₂P at 1.4 Å, Na₂P at 2.8 Å (the cut goes through a plane of Na₂, and leaves it partly filled, with Na)", "on_the_relaxed_bare_face": "each element's outermost atom lies at a depth of 0.0 Å for Na and 1.4 Å for P", "note": "The lattice lengths are the unstrained crystal's, and the bare levels the strained film's.", "hse06_gap_eV": 1.16, "r2scan_rvv10_gap_without_spin_orbit_coupling_eV": 1.0, "spin_orbit_coupling_included": false, "bare_ionisation_energy_eV": 3.21, "bare_electron_affinity_eV": 2.06}, "fit": "2 cells of Na₃P(10-10) on 9 of MgAl₂C₂(0001), with [1-21-3] along [11-20], in 88.3 Å² and 276 atoms; the film is strained by +3.1% and +0.1% in the plane and −0.8% along its normal", "values": {"valence_offset_eV": -0.13, "conduction_offset_eV": -1.49, "work_of_separation_J_per_m2": 0.51, "shortest_distance_across_A": 2.55, "interface_dipole_eV": -1.17, "alignment": "between types I and II, as the two valence edges are nearly level"}, "standard_errors": {}, "definitions": {"valence_offset_eV": "The film's valence edge less the substrate's.", "conduction_offset_eV": "The film's conduction edge less the substrate's.", "work_of_separation_J_per_m2": "The energy to part the interface into two relaxed slabs, with the film still strained.", "shortest_distance_across_A": "The shortest distance between an atom of the substrate and one of the film.", "interface_dipole_eV": "How far joining raises the film's levels against the substrate's, from where a common vacuum level puts them."}, "search": ["the learned potential PET-MAD, with D3's dispersion, relaxed 32 placings, and has a work of separation of 0.60 J/m² for this one", "MgAl₂C₂ ends, before relaxing and in one cell of its face, in Al, C at 0.5 Å, Mg at 2.0 Å", "Na₃P ends, before relaxing and in one cell of its face, in Na, Na₂P at 1.4 Å, Na₂P at 2.8 Å (the cut goes through a plane of Na₂, and leaves it partly filled, with Na)"], "other_endings": [], "bonding": "shortest distance across 2.55 Å (Na–C, the film's atom first); contacts within 1.17 times their covalent radii and 0.7 Å of both atoms' shortest: Na–C 4.5 per nm² at 2.55–2.81 Å, P–Al 2.3 per nm² at 2.63–2.65 Å, Na–Al 17.0 per nm² at 2.88–3.29 Å", "structure": {"cell_A": [[10.099, 0.0, 0.0], [-5.049, 8.746, 0.0], [0.0, 0.0, 61.44]], "symbols": "Al C Mg C Al Al C Mg C Al Al C Mg C Al Al C Mg C Al Al C Mg C Al Al C Mg C Al Al C Mg C Al Al C Mg C Al Al C Mg C Al Al C Mg C Al Al C Mg C Al Al C Mg C Al Al C Mg C Al Al C Mg C Al Al C Mg C Al Al C Mg C Al Al C Mg C Al Al C Mg C Al Al C Mg C Al Al C Mg C Al Al C Mg C Al Al C Mg C Al Al C Mg C Al Al C Mg C Al Al C Mg C Al Al C Mg C Al Al C Mg C Al Al C Mg C Al Al C Mg C Al Al C Mg C Al Al C Mg C Al Al C Mg C Al Al C Mg C Al Al C Mg C Al Al C Mg C Al Al C Mg C Al Na Na Na P Na Na P Na Na Na Na P Na Na P Na Na Na Na P Na Na P Na Na Na Na P Na Na P Na Na Na Na P Na Na P Na Na Na Na P Na Na P Na Na Na Na P Na Na P Na Na Na Na P Na Na P Na Na Na Na P Na Na P Na Na Na Na P Na Na P Na Na Na Na P Na Na P Na Na Na Na P Na Na P Na", "substrate_atoms": 180, "positions_from_the_learned_potential_A": [[1.68, 0.98, 6.77], [-0.0, 1.95, 7.2], [0.0, 0.0, 8.79], [1.68, 0.97, 10.34], [-0.0, 1.94, 10.8], [1.68, 0.97, 12.53], [0.0, 1.94, 13.0], [0.0, 0.0, 14.55], [1.68, 0.97, 16.11], [0.0, 1.94, 16.57], [1.68, 0.97, 18.29], [0.0, 1.94, 18.76], [0.0, 0.0, 20.31], [1.68, 0.97, 21.87], [0.0, 1.94, 22.33], [1.69, 0.95, 24.1], [0.01, 1.94, 24.55], [5.01, 8.68, 26.14], [1.72, 0.99, 27.91], [0.01, 1.96, 28.05], [-0.0, 3.89, 6.77], [-1.68, 4.86, 7.2], [-1.68, 2.92, 8.79], [0.0, 3.89, 10.34], [-1.68, 4.86, 10.8], [0.0, 3.89, 12.53], [-1.68, 4.86, 13.0], [8.42, 2.92, 14.55], [0.0, 3.89, 16.11], [-1.68, 4.86, 16.57], [0.0, 3.89, 18.29], [-1.68, 4.86, 18.76], [8.42, 2.92, 20.31], [0.0, 3.89, 21.87], [-1.68, 4.86, 22.33], [0.01, 3.89, 24.06], [-1.68, 4.86, 24.55], [-1.66, 2.93, 26.02], [0.03, 3.91, 27.71], [-1.68, 4.87, 28.04], [-1.68, 6.81, 6.77], [-3.37, 7.78, 7.2], [-3.37, 5.83, 8.79], [-1.68, 6.8, 10.34], [-3.37, 7.77, 10.8], [-1.68, 6.8, 12.53], [-3.37, 7.77, 13.0], [6.73, 5.83, 14.55], [-1.68, 6.8, 16.11], [-3.37, 7.77, 16.57], [-1.68, 6.8, 18.29], [-3.37, 7.77, 18.76], [6.73, 5.83, 20.31], [-1.68, 6.8, 21.87], [-3.37, 7.77, 22.33], [-1.69, 6.82, 24.09], [-3.38, 7.76, 24.58], [6.67, 5.85, 26.11], [-1.65, 6.83, 27.9], [-3.41, 7.75, 28.29], [5.05, 0.98, 6.77], [3.37, 1.95, 7.2], [3.37, 0.0, 8.79], [5.05, 0.97, 10.34], [3.37, 1.94, 10.8], [5.05, 0.97, 12.53], [3.37, 1.94, 13.0], [3.37, -0.0, 14.55], [5.05, 0.97, 16.11], [3.37, 1.94, 16.57], [5.05, 0.97, 18.29], [3.37, 1.94, 18.76], [3.37, -0.0, 20.31], [5.05, 0.97, 21.87], [3.37, 1.94, 22.33], [5.03, 0.96, 24.07], [3.36, 1.94, 24.52], [3.41, 0.04, 26.34], [5.06, 0.98, 27.73], [3.41, 2.13, 28.34], [3.37, 3.89, 6.77], [1.68, 4.86, 7.2], [1.68, 2.92, 8.79], [3.37, 3.89, 10.34], [1.68, 4.86, 10.8], [3.37, 3.89, 12.53], [1.68, 4.86, 13.0], [1.68, 2.92, 14.55], [3.37, 3.89, 16.11], [1.68, 4.86, 16.57], [3.37, 3.89, 18.29], [1.68, 4.86, 18.76], [1.68, 2.92, 20.31], [3.37, 3.89, 21.87], [1.68, 4.86, 22.33], [3.37, 3.89, 24.05], [1.69, 4.86, 24.46], [1.78, 2.88, 26.06], [3.36, 3.9, 27.38], [1.75, 4.9, 27.87], [1.68, 6.81, 6.77], [-0.0, 7.78, 7.2], [0.0, 5.83, 8.79], [1.68, 6.8, 10.34], [-0.0, 7.77, 10.8], [1.68, 6.8, 12.53], [0.0, 7.77, 13.0], [0.0, 5.83, 14.55], [1.68, 6.8, 16.11], [0.0, 7.77, 16.57], [1.68, 6.8, 18.29], [0.0, 7.77, 18.76], [0.0, 5.83, 20.31], [1.68, 6.8, 21.87], [0.0, 7.77, 22.33], [1.69, 6.8, 24.05], [-0.0, 7.77, 24.5], [0.02, 5.91, 26.03], [1.69, 6.78, 27.3], [0.19, 7.71, 28.26], [8.41, 0.98, 6.77], [6.73, 1.95, 7.2], [6.73, 0.0, 8.79], [8.42, 0.97, 10.34], [6.73, 1.94, 10.8], [8.42, 0.97, 12.53], [6.73, 1.94, 13.0], [6.73, -0.0, 14.55], [8.42, 0.97, 16.11], [6.73, 1.94, 16.57], [8.42, 0.97, 18.29], [6.73, 1.94, 18.76], [6.73, -0.0, 20.31], [8.42, 0.97, 21.87], [6.73, 1.94, 22.33], [8.42, 0.96, 24.07], [6.73, 1.94, 24.53], [1.64, 8.68, 26.04], [8.44, 0.94, 27.72], [6.76, 1.95, 27.97], [6.73, 3.89, 6.77], [5.05, 4.86, 7.2], [5.05, 2.92, 8.79], [6.73, 3.89, 10.34], [5.05, 4.86, 10.8], [6.73, 3.89, 12.53], [5.05, 4.86, 13.0], [5.05, 2.92, 14.55], [6.73, 3.89, 16.11], [5.05, 4.86, 16.57], [6.73, 3.89, 18.29], [5.05, 4.86, 18.76], [5.05, 2.92, 20.31], [6.73, 3.89, 21.87], [5.05, 4.86, 22.33], [6.73, 3.89, 24.07], [5.05, 4.87, 24.5], [4.96, 2.89, 26.07], [6.73, 3.91, 27.7], [4.97, 4.8, 28.1], [5.05, 6.81, 6.77], [3.37, 7.78, 7.2], [3.37, 5.83, 8.79], [5.05, 6.8, 10.34], [3.37, 7.77, 10.8], [5.05, 6.8, 12.53], [3.37, 7.77, 13.0], [3.37, 5.83, 14.55], [5.05, 6.8, 16.11], [3.37, 7.77, 16.57], [5.05, 6.8, 18.29], [3.37, 7.77, 18.76], [3.37, 5.83, 20.31], [5.05, 6.8, 21.87], [3.37, 7.77, 22.33], [5.05, 6.81, 24.04], [3.38, 7.77, 24.5], [3.38, 5.84, 26.0], [5.0, 6.78, 27.83], [3.23, 7.7, 28.15], [-1.09, 3.04, 54.67], [0.08, 6.62, 53.28], [2.77, 8.18, 53.29], [-2.36, 5.22, 53.27], [0.19, 3.77, 51.86], [7.72, 2.28, 51.87], [2.69, 5.21, 51.98], [-2.35, 5.22, 50.47], [1.44, 7.4, 50.51], [1.41, 4.46, 49.1], [3.98, 5.96, 49.1], [-1.09, 3.03, 49.14], [-1.07, 5.96, 47.69], [6.46, 4.46, 47.69], [1.43, 7.39, 47.65], [-1.09, 3.03, 46.31], [2.69, 5.21, 46.27], [0.15, 6.64, 44.89], [2.72, 8.15, 44.89], [-2.36, 5.21, 44.93], [0.19, 3.77, 43.48], [7.72, 2.27, 43.48], [2.7, 5.21, 43.44], [-2.36, 5.21, 42.1], [1.43, 7.4, 42.06], [3.93, 0.08, 40.68], [6.5, 1.59, 40.68], [-3.62, 7.4, 40.72], [-1.07, 5.96, 39.27], [6.46, 4.46, 39.27], [1.43, 7.39, 39.23], [-1.09, 3.03, 37.89], [2.69, 5.21, 37.84], [0.15, 6.64, 36.46], [2.72, 8.15, 36.46], [-2.36, 5.21, 36.51], [0.17, 3.73, 35.16], [7.74, 2.38, 35.26], [2.66, 5.09, 35.08], [-2.24, 5.3, 33.59], [1.31, 7.06, 33.49], [3.65, 0.39, 32.8], [6.9, 1.15, 32.78], [-3.61, 7.47, 32.2], [-1.42, 6.78, 30.65], [6.66, 4.07, 30.74], [1.48, 7.4, 30.58], [0.4, 4.31, 30.32], [-3.61, 7.41, 54.67], [2.61, 2.24, 53.28], [5.29, 3.81, 53.29], [0.16, 0.85, 53.27], [-2.33, 8.14, 51.86], [5.19, 6.65, 51.87], [5.22, 0.83, 51.98], [0.17, 0.84, 50.47], [3.96, 3.02, 50.51], [3.93, 0.08, 49.1], [6.5, 1.59, 49.1], [-3.62, 7.4, 49.14], [1.45, 1.59, 47.69], [8.98, 0.09, 47.69], [3.96, 3.02, 47.65], [-3.62, 7.4, 46.31], [5.22, 0.84, 46.27], [2.67, 2.27, 44.89], [5.24, 3.78, 44.89], [0.17, 0.84, 44.93], [-2.33, 8.14, 43.48], [5.2, 6.65, 43.48], [5.22, 0.84, 43.44], [0.17, 0.84, 42.1], [3.96, 3.02, 42.06], [1.41, 4.46, 40.68], [3.98, 5.96, 40.68], [-1.09, 3.03, 40.72], [1.45, 1.59, 39.27], [8.98, 0.09, 39.27], [3.96, 3.02, 39.23], [-3.62, 7.4, 37.89], [5.22, 0.84, 37.84], [2.67, 2.27, 36.46], [5.24, 3.78, 36.46], [0.17, 0.84, 36.51], [-2.45, 8.04, 35.28], [4.99, 6.62, 34.64], [5.27, 0.78, 35.05], [0.19, 0.87, 33.64], [4.41, 3.28, 33.57], [1.78, 4.09, 32.62], [4.14, 6.18, 30.97], [-1.1, 3.01, 32.27], [1.65, 1.17, 30.67], [8.73, 0.69, 30.54], [3.75, 3.16, 30.72], [5.27, 1.02, 30.31]], "relaxed_positions_A": [[1.68, 0.98, 6.77], [-0.0, 1.95, 7.2], [0.0, 0.0, 8.79], [1.68, 0.97, 10.34], [-0.0, 1.94, 10.8], [1.68, 0.97, 12.53], [0.0, 1.94, 13.0], [0.0, 0.0, 14.55], [1.68, 0.97, 16.11], [0.0, 1.94, 16.57], [1.68, 0.97, 18.29], [0.0, 1.94, 18.76], [0.0, 0.0, 20.31], [1.68, 0.97, 21.87], [0.0, 1.94, 22.33], [1.7, 0.96, 24.09], [0.01, 1.94, 24.55], [5.06, 8.72, 26.08], [1.75, 1.01, 27.89], [0.04, 1.97, 28.06], [-0.0, 3.89, 6.77], [-1.68, 4.86, 7.2], [-1.68, 2.92, 8.79], [0.0, 3.89, 10.34], [-1.68, 4.86, 10.8], [0.0, 3.89, 12.53], [-1.68, 4.86, 13.0], [8.42, 2.92, 14.55], [0.0, 3.89, 16.11], [-1.68, 4.86, 16.57], [0.0, 3.89, 18.29], [-1.68, 4.86, 18.76], [8.42, 2.92, 20.31], [0.0, 3.89, 21.87], [-1.68, 4.86, 22.33], [0.02, 3.9, 24.07], [-1.68, 4.86, 24.55], [-1.65, 2.94, 26.02], [0.06, 3.93, 27.75], [-1.66, 4.89, 28.05], [-1.68, 6.81, 6.77], [-3.37, 7.78, 7.2], [-3.37, 5.83, 8.79], [-1.68, 6.8, 10.34], [-3.37, 7.77, 10.8], [-1.68, 6.8, 12.53], [-3.37, 7.77, 13.0], [6.73, 5.83, 14.55], [-1.68, 6.8, 16.11], [-3.37, 7.77, 16.57], [-1.68, 6.8, 18.29], [-3.37, 7.77, 18.76], [6.73, 5.83, 20.31], [-1.68, 6.8, 21.87], [-3.37, 7.77, 22.33], [-1.68, 6.83, 24.09], [-3.38, 7.77, 24.55], [6.71, 5.86, 26.06], [-1.61, 6.85, 27.89], [-3.36, 7.78, 28.18], [5.05, 0.98, 6.77], [3.37, 1.95, 7.2], [3.37, 0.0, 8.79], [5.05, 0.97, 10.34], [3.37, 1.94, 10.8], [5.05, 0.97, 12.53], [3.37, 1.94, 13.0], [3.37, 0.0, 14.55], [5.05, 0.97, 16.11], [3.37, 1.94, 16.57], [5.05, 0.97, 18.29], [3.37, 1.94, 18.76], [3.37, 0.0, 20.31], [5.05, 0.97, 21.87], [3.37, 1.94, 22.33], [5.04, 0.97, 24.07], [3.37, 1.95, 24.53], [3.49, 0.07, 26.35], [5.09, 0.99, 27.78], [3.42, 2.14, 28.39], [3.37, 3.89, 6.77], [1.68, 4.86, 7.2], [1.68, 2.92, 8.79], [3.37, 3.89, 10.34], [1.68, 4.86, 10.8], [3.37, 3.89, 12.53], [1.68, 4.86, 13.0], [1.68, 2.92, 14.55], [3.37, 3.89, 16.11], [1.68, 4.86, 16.57], [3.37, 3.89, 18.29], [1.68, 4.86, 18.76], [1.68, 2.92, 20.31], [3.37, 3.89, 21.87], [1.68, 4.86, 22.33], [3.37, 3.89, 24.04], [1.69, 4.86, 24.48], [1.81, 2.9, 26.09], [3.39, 3.92, 27.43], [1.79, 4.92, 27.95], [1.68, 6.81, 6.77], [-0.0, 7.78, 7.2], [0.0, 5.83, 8.79], [1.68, 6.8, 10.34], [-0.0, 7.77, 10.8], [1.68, 6.8, 12.53], [0.0, 7.77, 13.0], [0.0, 5.83, 14.55], [1.68, 6.8, 16.11], [0.0, 7.77, 16.57], [1.68, 6.8, 18.29], [0.0, 7.77, 18.76], [0.0, 5.83, 20.31], [1.68, 6.8, 21.87], [0.0, 7.77, 22.33], [1.69, 6.8, 24.04], [0.01, 7.78, 24.53], [0.05, 5.93, 26.08], [1.73, 6.8, 27.38], [0.22, 7.72, 28.36], [8.41, 0.98, 6.77], [6.73, 1.95, 7.2], [6.73, 0.0, 8.79], [8.42, 0.97, 10.34], [6.73, 1.94, 10.8], [8.42, 0.97, 12.53], [6.73, 1.94, 13.0], [6.73, 0.0, 14.55], [8.42, 0.97, 16.11], [6.73, 1.94, 16.57], [8.42, 0.97, 18.29], [6.73, 1.94, 18.76], [6.73, 0.0, 20.31], [8.42, 0.97, 21.87], [6.73, 1.94, 22.33], [8.42, 0.97, 24.06], [6.73, 1.94, 24.53], [1.62, 8.69, 26.07], [8.47, 0.96, 27.73], [6.78, 1.97, 27.99], [6.73, 3.89, 6.77], [5.05, 4.86, 7.2], [5.05, 2.92, 8.79], [6.73, 3.89, 10.34], [5.05, 4.86, 10.8], [6.73, 3.89, 12.53], [5.05, 4.86, 13.0], [5.05, 2.92, 14.55], [6.73, 3.89, 16.11], [5.05, 4.86, 16.57], [6.73, 3.89, 18.29], [5.05, 4.86, 18.76], [5.05, 2.92, 20.31], [6.73, 3.89, 21.87], [5.05, 4.86, 22.33], [6.73, 3.89, 24.07], [5.05, 4.87, 24.5], [4.97, 2.88, 26.09], [6.75, 3.92, 27.7], [5.02, 4.86, 28.02], [5.05, 6.81, 6.77], [3.37, 7.78, 7.2], [3.37, 5.83, 8.79], [5.05, 6.8, 10.34], [3.37, 7.77, 10.8], [5.05, 6.8, 12.53], [3.37, 7.77, 13.0], [3.37, 5.83, 14.55], [5.05, 6.8, 16.11], [3.37, 7.77, 16.57], [5.05, 6.8, 18.29], [3.37, 7.77, 18.76], [3.37, 5.83, 20.31], [5.05, 6.8, 21.87], [3.37, 7.77, 22.33], [5.05, 6.81, 24.03], [3.38, 7.77, 24.5], [3.36, 5.82, 25.98], [5.07, 6.81, 27.67], [3.34, 7.72, 28.02], [-1.19, 2.99, 54.81], [-0.02, 6.57, 53.42], [2.67, 8.14, 53.43], [-2.46, 5.17, 53.41], [0.09, 3.73, 52.0], [7.62, 2.24, 52.01], [2.59, 5.16, 52.12], [-2.45, 5.17, 50.61], [1.34, 7.35, 50.65], [1.31, 4.41, 49.24], [3.88, 5.92, 49.24], [-1.19, 2.98, 49.28], [-1.17, 5.91, 47.83], [6.36, 4.42, 47.83], [1.33, 7.35, 47.79], [-1.19, 2.98, 46.45], [2.59, 5.16, 46.41], [0.05, 6.6, 45.03], [2.62, 8.1, 45.03], [-2.46, 5.17, 45.07], [0.09, 3.73, 43.62], [7.62, 2.23, 43.62], [2.6, 5.16, 43.58], [-2.46, 5.17, 42.24], [1.33, 7.35, 42.2], [3.84, 0.04, 40.82], [6.4, 1.55, 40.82], [-3.72, 7.35, 40.86], [-1.17, 5.91, 39.41], [6.36, 4.42, 39.41], [1.33, 7.35, 39.37], [-1.19, 2.98, 38.03], [2.59, 5.16, 37.98], [0.05, 6.6, 36.61], [2.62, 8.1, 36.61], [-2.46, 5.17, 36.65], [0.06, 3.69, 35.31], [7.64, 2.33, 35.32], [2.57, 5.04, 35.22], [-2.32, 5.26, 33.66], [1.19, 6.99, 33.64], [3.64, 0.32, 32.79], [6.76, 1.05, 32.86], [-3.77, 7.37, 32.35], [-1.61, 6.79, 30.65], [6.55, 4.07, 30.81], [1.18, 7.38, 30.81], [0.3, 4.27, 30.4], [-3.71, 7.37, 54.81], [2.51, 2.2, 53.42], [5.2, 3.76, 53.43], [0.06, 0.8, 53.41], [-2.43, 8.1, 52.0], [5.09, 6.61, 52.01], [5.12, 0.79, 52.12], [0.08, 0.8, 50.61], [3.86, 2.98, 50.65], [3.84, 0.04, 49.24], [6.4, 1.55, 49.24], [-3.72, 7.35, 49.28], [1.36, 1.54, 47.83], [8.88, 0.04, 47.83], [3.86, 2.98, 47.79], [-3.72, 7.35, 46.45], [5.12, 0.79, 46.41], [2.57, 2.23, 45.03], [5.14, 3.73, 45.03], [0.07, 0.79, 45.07], [-2.43, 8.1, 43.62], [5.1, 6.6, 43.62], [5.12, 0.79, 43.58], [0.07, 0.79, 42.24], [3.86, 2.98, 42.2], [1.31, 4.41, 40.82], [3.88, 5.92, 40.82], [-1.19, 2.98, 40.86], [1.36, 1.54, 39.41], [8.88, 0.04, 39.41], [3.86, 2.98, 39.37], [-3.72, 7.35, 38.03], [5.12, 0.79, 37.98], [2.57, 2.23, 36.61], [5.14, 3.73, 36.61], [0.07, 0.79, 36.65], [-2.53, 8.01, 35.33], [4.91, 6.57, 34.79], [5.16, 0.74, 35.19], [0.09, 0.8, 33.73], [4.35, 3.25, 33.66], [1.62, 3.95, 32.76], [3.88, 6.07, 31.15], [-1.25, 2.93, 32.4], [1.57, 1.04, 30.69], [8.61, 0.63, 30.57], [3.57, 3.03, 30.87], [5.27, 1.08, 30.32]], "largest_force_eV_per_A": 0.055}, "notes_on_the_results": {"warnings": ["Na₃P's bare levels, and so the dipole, are those of its partly filled plane, and may be far from a real surface's. So may the line-up, where the crystals hardly bond.", "The joined cell has rearranged, moving an atom of Na in Na₃P by 2.6 Å, and another search could end elsewhere."]}, "run_times": ["structure search with the learned potential PET-MAD and D3 (276 atoms): 729 s on 16 vCPUs (AMD EPYC).", "r²SCAN+rVV10 potentials and edges of a bulk crystal in our DFT code, 2 runs (5 to 8 atoms): 4 to 24 s each on 16 vCPUs (AMD EPYC, Intel Xeon).", "HSE06 band edges of a bulk crystal in our DFT code, 2 runs (5 to 8 atoms): 6 s each on 16 vCPUs (AMD EPYC).", "r²SCAN+rVV10 relaxation of a slab in our DFT code, 3 runs (96 to 276 atoms): 48 to 861 s each on 16 vCPUs (Intel Xeon).", "r²SCAN+rVV10 single point of a slab in our DFT code (276 atoms): 292 s on 60 vCPUs (Intel Xeon).", "r²SCAN+rVV10 single point of a slab in our DFT code, 2 runs (96 to 180 atoms): 175 to 189 s each on 16 vCPUs (Intel Xeon)."]}